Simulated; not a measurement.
{"material": "Pm-3m ZrIr₃(111) on P-3m1 Ba₅Ta₄O₁₅(0001)", "family": "metals on semiconductors and insulators", "design": {"substrate": "Ba5Ta4O15", "film": "ZrIr3", "fit": 1}, "method": "One abrupt interface between two stoichiometric slabs in vacuum, at 0 K, with the film strained to the substrate. Indices are on the axes of each space group's standard setting. Each crystal was relaxed beforehand in r²SCAN+rVV10 in VASP. The learned potential PET-MAD ranked its faces and endings, and with D3 chose the arrangement, and but for magnetic metals and some other magnets set the film's thinning and inner displacements and each slab's far face, which DFT holds as they are. r²SCAN+rVV10 in our DFT code (PAW, 480 eV, dipole correction) relaxed up to 6 Å on each side of the interface, and the same atoms of each slab alone, for up to three pairs of endings. The values are those of the pair with the highest work of separation less the cost of its two cuts, which is the potential's less what the bare slabs gain in DFT. Band edges are those of the unstrained bulk crystals in HSE06, plus any spin–orbit shift from r²SCAN in VASP, lined up by the atoms' potentials in each slab's middle, and followed to the interface along any field there.", "check_against_measurements": {"summary": "The barriers were compared with published measurements on 249 pairs, whatever face was measured and with a pair's two barriers related by its measured gap, and were 0.45 eV off for electrons and 0.53 for holes (root mean square), with the largest misses on wide gaps. Their differences between two substrates under one metal beat predicting none, though for electrons only narrowly without the gaps of over 5 eV, but those between two metals on one substrate didn't: they were 0.44 eV off against 0.38, though 70% of those measured at 0.2 eV or more had the right sign. The works were compared with those of 62 pairs, mostly from liquid drops on ceramics or glass and then raised by 28% (the median by which the solid metals' calculated surface energies exceed their liquids' measured surface tensions), and were 0.76 J/m² too high on average, most of all on nitrides, SiC and diamond, and their differences were worse than predicting none (1.04 against 0.54 J/m²). The dipole is unchecked. Where two metals' barriers were calculated to differ by 0.65 eV or more, the measured difference was typically a third of that, so a ranking of metals is the calculation's, and may not hold in real contacts. The 25 electron barriers that were calculated at 0.6 eV or less, with 1.5 eV or more for holes, were 0.5 eV too low on average. About a fifth of the library was added after this comparison: most of its magnets, ordered alloys and semimetals, every crystal of over 24 atoms, and those with Pr, Nd or a noble gas. Eleven electron barriers with those metals, seven of them Cr's, were then 0.77 eV off, or 0.43 without Cr on BN, which was 2.2 eV too low. Three more were stopped unfinished.", "properties": {"electron barrier": {"bar": "missed, with an error in a change of substrate of 0.63 eV, against a bar of 0.40 and 1.31 for predicting no change", "least_change_taken_as_resolved": "0.65 eV"}, "hole barrier": {"bar": "missed, with an error in a change of substrate of 0.80 eV, against a bar of 0.40 and 1.71 for predicting no change", "least_change_taken_as_resolved": "0.8 eV"}}, "failed": {"a barrier's change between two metals on one substrate": "an error of 0.44 eV, against a bar of 0.40 and 0.38 for predicting no change", "work of separation": "an error in a change of 1.04 J/m², against a bar of 0.45 and 0.54 for predicting no change"}}, "known_limit": "Against measurements of liquid metals on crystals with a gap, this method's works of separation did worse than predicting no change. They are those of ideal, clean faces, and can be many times the measured ones, above all on diamond, SiC and nitrides.", "warnings": ["Nothing tests how far the two crystals would react in time, or whether this interface could be grown. Other faces, endings or oxygen contents can give very different values."], "caution": "Some of these results are doubtful; see the notes after them.", "substrate": {"formula": "Ba5Ta4O15", "space_group": "P-3m1", "lattice_lengths_A": [5.779, 5.779, 11.782], "face": "(0001)", "cells_in_the_ending": 1, "outer_planes_before_relaxing": "Ba, O₃ at 0.5 Å, Ta at 1.4 Å, BaO₃ at 2.8 Å", "on_the_relaxed_bare_face": "each element's outermost atom lies at a depth of 0.0 Å for Ba, 0.3 Å for O and 1.2 Å for Ta", "hse06_gap_eV": 4.35, "r2scan_rvv10_gap_without_spin_orbit_coupling_eV": 3.53, "spin_orbit_coupling_included": true, "bare_ionisation_energy_eV": 5.8, "bare_electron_affinity_eV": 1.45}, "film": {"formula": "ZrIr3", "space_group": "Pm-3m", "lattice_lengths_A": [3.943, 3.943, 3.943], "face": "(111)", "cells_in_the_ending": 1, "outer_planes_before_relaxing": "ZrIr₃, ZrIr₃ at 2.3 Å", "on_the_relaxed_bare_face": "each element's outermost atom lies at a depth of 0.0 Å for Zr and 0.1 Å for Ir", "note": "The lattice lengths are the unstrained crystal's, and the bare levels the strained film's.", "bare_work_function_eV": 4.67}, "fit": "1 cell of ZrIr₃(111) on 1 of Ba₅Ta₄O₁₅(0001), with [1-10] along [11-20], in 28.9 Å² and 72 atoms; the film is strained by +3.6% and +3.6% in the plane and −1.5% along its normal", "values": {"electron_barrier_eV": 0.13, "hole_barrier_eV": 4.22, "work_of_separation_J_per_m2": 1.28, "shortest_distance_across_A": 2.25, "interface_dipole_eV": 3.09}, "standard_errors": {"electron_barrier_eV": 0.2, "hole_barrier_eV": 0.2, "interface_dipole_eV": 0.2}, "definitions": {"electron_barrier_eV": "The substrate's conduction edge less the Fermi level.", "hole_barrier_eV": "The Fermi level less the substrate's valence edge.", "work_of_separation_J_per_m2": "The energy to part the interface into two relaxed slabs, with the film still strained.", "shortest_distance_across_A": "The shortest distance between an atom of the substrate and one of the film.", "interface_dipole_eV": "How far joining raises the film's levels against the substrate's, from where a common vacuum level puts them.", "standard_errors": "Rough allowances for tied endings, a field in a slab, charge in r²SCAN's bands or a semimetal's gap on the k-mesh. They aren't statistical, and leave out the method's own error."}, "search": ["the learned potential PET-MAD, with D3's dispersion, relaxed 32 placings, and has a work of separation of 1.44 J/m² for this one", "Ba₅Ta₄O₁₅ ends, before relaxing and in one cell of its face, in Ba, O₃ at 0.5 Å, Ta at 1.4 Å, BaO₃ at 2.8 Å", "ZrIr₃ ends, before relaxing and in one cell of its face, in ZrIr₃, ZrIr₃ at 2.3 Å"], "other_endings": [], "bonding": "shortest distance across 2.25 Å (Zr–O, the film's atom first); contacts within 1.17 times their covalent radii and 0.7 Å of both atoms' shortest: Zr–O 3.5 per nm² at 2.25 Å, Ir–Ba 3.5 per nm² at 2.60 Å", "structure": {"cell_A": [[5.779, 0.0, 0.0], [-2.889, 5.005, 0.0], [0.0, 0.0, 48.0]], "symbols": "Ba O O O Ta Ba O O O Ta Ba O O O Ta O O O Ba Ta O O O Ba Ba O O O Ta Ba O O O Ta Ba O O O Ta O O O Ba Ta O O O Ba Zr Ir Ir Ir Zr Ir Ir Ir Zr Ir Ir Ir Zr Ir Ir Ir Zr Ir Ir Ir Zr Ir Ir Ir", "substrate_atoms": 48, "positions_from_the_learned_potential_A": [[0.0, 3.34, 6.58], [2.89, 3.37, 6.9], [1.41, 0.82, 6.9], [4.36, 0.81, 6.9], [5.78, 0.0, 7.75], [2.89, 1.67, 8.91], [-0.0, 1.7, 9.22], [1.42, 4.15, 9.22], [-1.41, 4.15, 9.21], [-0.0, 3.34, 10.26], [0.0, 0.0, 11.48], [-1.44, 2.5, 11.48], [1.44, 2.5, 11.48], [2.89, -0.0, 11.48], [2.89, 1.67, 12.71], [2.89, 3.32, 13.74], [1.46, 0.84, 13.74], [4.32, 0.84, 13.74], [-0.0, 3.34, 13.98], [0.0, 0.0, 15.19], [-0.0, 1.64, 16.04], [1.47, 4.18, 16.04], [-1.47, 4.18, 16.04], [2.89, 1.67, 16.57], [-0.0, 3.34, 18.18], [2.89, 3.36, 18.71], [1.42, 0.82, 18.71], [4.36, 0.82, 18.71], [0.0, 0.0, 19.57], [2.89, 1.67, 20.77], [-0.0, 1.68, 21.01], [1.43, 4.16, 21.01], [-1.43, 4.16, 21.01], [-0.0, 3.34, 22.04], [0.0, 0.0, 23.27], [-1.44, 2.5, 23.27], [1.44, 2.5, 23.27], [2.89, -0.0, 23.27], [2.89, 1.67, 24.42], [2.88, 3.31, 25.54], [1.45, 0.84, 25.53], [4.31, 0.83, 25.54], [0.02, 3.34, 25.78], [0.04, 0.02, 26.97], [0.03, 1.64, 27.86], [1.53, 4.22, 27.97], [-1.45, 4.21, 27.86], [2.91, 1.68, 27.85], [1.52, 0.88, 41.4], [0.07, 3.38, 41.41], [2.96, 3.38, 41.42], [4.41, 0.87, 41.41], [-1.38, 2.55, 39.26], [0.09, 0.05, 39.25], [2.95, 0.05, 39.25], [1.52, 2.53, 39.25], [1.52, 4.21, 37.0], [2.96, 1.71, 37.0], [0.07, 1.71, 36.99], [-1.37, 4.21, 37.0], [1.5, 0.87, 34.76], [0.07, 3.38, 34.77], [2.95, 3.37, 34.75], [4.4, 0.87, 34.75], [-1.33, 2.58, 32.53], [0.05, 0.03, 32.47], [0.09, 5.0, 32.52], [1.49, 2.58, 32.52], [1.48, 4.19, 30.22], [3.01, 1.73, 30.48], [0.1, 1.69, 30.3], [-1.38, 4.25, 30.3]], "relaxed_positions_A": [[0.0, 3.34, 6.58], [2.89, 3.37, 6.9], [1.41, 0.82, 6.9], [4.36, 0.81, 6.9], [5.78, 0.0, 7.75], [2.89, 1.67, 8.91], [-0.0, 1.7, 9.22], [1.42, 4.15, 9.22], [-1.41, 4.15, 9.21], [-0.0, 3.34, 10.26], [0.0, 0.0, 11.48], [-1.44, 2.5, 11.48], [1.44, 2.5, 11.48], [2.89, 0.0, 11.48], [2.89, 1.67, 12.71], [2.89, 3.32, 13.74], [1.46, 0.84, 13.74], [4.32, 0.84, 13.74], [0.0, 3.34, 13.98], [0.0, 0.0, 15.19], [0.0, 1.64, 16.04], [1.47, 4.18, 16.04], [-1.47, 4.18, 16.04], [2.89, 1.67, 16.57], [0.0, 3.34, 18.18], [2.89, 3.36, 18.71], [1.42, 0.82, 18.71], [4.36, 0.82, 18.71], [0.0, 0.0, 19.57], [2.89, 1.67, 20.77], [0.0, 1.68, 21.01], [1.43, 4.16, 21.01], [-1.43, 4.16, 21.01], [0.0, 3.34, 22.04], [0.0, 0.0, 23.27], [-1.44, 2.5, 23.27], [1.44, 2.5, 23.27], [2.89, 0.0, 23.27], [2.9, 1.67, 24.44], [2.88, 3.32, 25.54], [1.45, 0.84, 25.52], [4.31, 0.84, 25.53], [0.02, 3.34, 25.81], [0.04, 0.02, 26.97], [0.03, 1.64, 27.85], [1.53, 4.22, 27.97], [-1.44, 4.21, 27.86], [2.91, 1.68, 27.88], [1.49, 0.87, 41.38], [0.04, 3.37, 41.4], [2.94, 3.37, 41.4], [4.38, 0.86, 41.4], [-1.4, 2.54, 39.25], [0.06, 0.04, 39.23], [2.92, 0.04, 39.23], [1.49, 2.52, 39.23], [1.49, 4.21, 36.98], [2.94, 1.7, 36.98], [0.04, 1.7, 36.98], [-1.4, 4.2, 36.98], [1.48, 0.86, 34.74], [0.05, 3.37, 34.77], [2.93, 3.36, 34.74], [4.37, 0.86, 34.74], [-1.34, 2.56, 32.54], [0.02, 0.01, 32.47], [0.09, 4.98, 32.5], [1.47, 2.6, 32.49], [1.48, 4.19, 30.21], [2.99, 1.72, 30.48], [0.08, 1.67, 30.31], [-1.4, 4.24, 30.31]], "largest_force_eV_per_A": 0.01}, "notes_on_the_results": {"warnings": ["The Fermi level has reached r²SCAN's own conduction band, whose carriers hold it back, so the barriers are less sure. The edges are read just behind the relaxed atoms."]}, "run_times": ["structure search with the learned potential PET-MAD and D3 (72 atoms): 226 s on 16 vCPUs (AMD EPYC).", "r²SCAN+rVV10 potentials and edges of a bulk crystal in our DFT code (24 atoms): 6 s on 16 vCPUs (AMD EPYC).", "HSE06 band edges of a bulk crystal in our DFT code (24 atoms): 8 s on 60 vCPUs (AMD EPYC).", "r²SCAN+rVV10 relaxation of a slab in our DFT code, 3 runs (24 to 72 atoms): 55 to 267 s each on 16 vCPUs (AMD EPYC).", "r²SCAN+rVV10 single point of a slab in our DFT code, 3 runs (24 to 72 atoms): 34 to 160 s each on 16 vCPUs (AMD EPYC)."]}